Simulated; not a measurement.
{"series": "Thermal ALD on NiSi(010) from Ni(Me-amd)2", "what_changes": "the co-reactant", "about": "These values are gathered from the members' own records, and the series may have further members that aren't given here. A pair of members is compared in the methods that have both. The methods disagree on it if two put it in opposite orders, each by more than any stated margin, and it's otherwise too close to tell if one is within that margin. Signs are counted likewise. A percentage is null where the mean size is within the margin. Agreement between methods doesn't show that they're right.", "quantities": [{"quantity": "the width of the film's window of self-limited growth up to 400 °C, in K (25 for each temperature in it)", "methods_and_checks": ["Our own mean-field simulations of thermal ALD on one face of the film, every 25 °C from 50 to 650 °C, with rate constants from plane-wave DFT: rev-vdW-DF2's structures and vibrations, and each functional's single points. Doses are 10 Pa of the precursor for 2 s and 100 Pa of each co-reactant for 10 s. optB88-vdW is close kin to rev-vdW-DF2, and RPBE has no dispersion, which can give a molecule a false barrier to landing. The model has only the film's own surface and buries free carbon only where a quantity says so, so it can miss the decomposition that ends a real window. It assumes that by-products never return, so that an uphill cycle can run, that a dose of Si or B limits itself, and that just one layer of a compound film can react in a cycle, and mixes freely. It also assumes that H and a co-reactant's own species don't crowd the precursor's, though in DFT's layers they do. Many windows rest on that, so a note gives rev-vdW-DF2's value with shared crowding where it differs. Each cycle has its own list of steps, whose choice can change a carbon-bearing precursor's growth hundreds of times, and decide whether there is any. A full layer can jam, since a step's products need their whole size in it, which can give a false lack of growth. Growth can be very sensitive to those sizes: making one residue 7% smaller cut one cycle's a hundredfold, and giving fragments that differ only in H their own sizes, in place of one, moved some onsets by over 200 K, in several functionals alike. Growth counts as the film's where it's near its composition, the precursor doesn't go on depositing with its residues, and no one foreign solid stays favoured, with over one atom a nm² of its foreign elements on the face, through all the doses (in unlimited growth, the precursor's) of the last cycle, or of most of the last ones where they swing. One usually is after some dose, so a real film may be impure. Growth doesn't count as self-limited where a longer dose of the precursor, or of a co-reactant with Al or Zn, was found to raise the deposit steeply, to several layers. All four functionals put every checked deposition from a halide, a carbonyl or RuO4 too far uphill, by about half of its enthalpy's mean size, so a lack of growth, or etching, may be false even where they agree. This model missed our pass mark against published processes (70% of each outcome right, and temperatures within 50 K, better than guessing their median and 75% in order). So did an earlier version, whose cases guided its changes. It ran at its own doses, on flat faces, and is fitted to no case, but wasn't built blind to any. Growth counted, self-limited or not, at any temperature that the paper tried, unless one foreign solid stayed favoured. The figures are rev-vdW-DF2's. Its new cases are too few for a pass. Of 6 processes that grew the metal, it grew it in 3, but all of those are just old cases with one more dose. In 6 that grew an oxide or a nitride, it grew no metal, but nothing else either. For 7 precursors, its temperatures of decomposition were a mean 219 K from the published ones (42% of the absolute temperature; +162 K with its sign), or 120 K (23%; +40 K) if their carbon can become graphite, against 85 K for guessing their median. Many of the published ones are only upper bounds, and one is disputed. On the old cases, which are no test of the changes, it grew the metal in 19 of the 24 that did (RPBE in 4, and rev-vdW-DF2 in 2 if every adsorbate crowds every other), and wrongly in 3 of the 11 that didn't. It was off by 78 K (16%; +58 K) in 18 lowest reported temperatures of growth, against 47 K for guessing, and by 267 K (50%; +255 K) in 8 of decomposition, or 126 K (24%; +37 K) with graphite, against 86 K. Temperatures outside 50 to 650 °C count as those ends, and without graphite 9 of the 15 precursors didn't decompose below 650 °C. Most of the processes that grew the metal burn the ligands of Ru, Rh or Ir, and none confirms the model's growth from a chloride, or of a silicide or an aluminide. The model also missed our pass mark on published processes for Co, Cu, Ni, Pt, W and four nitrides, with no silicide or aluminide among them. They were listed beforehand, but the model was then changed after runs on closely related cycles, and a few weren't calculated. In rev-vdW-DF2 it grew the metal in 13 of 15 that did (7 if every adsorbate crowds every other, and 4 in RPBE), though two of those were only a Cu precursor's own decomposition. The count stayed at 13 until more of nitrogen's steps were added, which made it 14, but that came after these results had been seen, so the gain is no test. It grew the metal in just 2 of 12 more that had been set aside as poorer tests. It grew a conducting nitride in 2 of 10 that did, and only from 450 °C. Of 28 that gave an oxide, another nitride or nothing, it wrongly grew the conductor in 11 (4 with that crowding), and nothing in 14. With O₂ or O₃ as the only co-reactant, all 12 processes of Co, Cu, Ni and W really gave oxides, but it gave the metal in 7. It was off by a mean 122 K (23% of the absolute temperature; +89 K with its sign) in 11 lowest reported temperatures of growth, most of all on the nitrides, against 79 K for guessing their median. In 11 temperatures of decomposition, many only bounds and none on Cu or Ni, it was off by 264 K (51%; +264 K), or 135 K (26%; +84 K) with graphite, against 66 K. Those figures count as 650 °C the 2 that didn't grow below that, and the 7 that didn't decompose (1 with graphite)."], "members": [{"member": "Si2Cl6 and then H2", "note": "Any metal from the precursor by itself grows at this compound face's rates, though it would soon cover the face, so such growth may be false. As the precursor lands, a ligand already lets go of much of its hold on the metal, so its binding includes that, and its first barriers aren't those of the whole molecule. Whether a search finds such a form is partly chance, and can make similar precursors' binding differ by over 2 eV. The precursor's carbon has no sink in the model's main runs, so any that stays shuts the face, and limits the growth by assumption. A lack of deposition by the precursor alone, or a window's upper end, is therefore no sign that it's stable. In the other limit, if its carbon can also become graphite with no barrier, which may be too easy, the precursor alone first goes on depositing at 175 °C in rev-vdW-DF2. Only bare C atoms and chains become graphite, so any other fragments can jam the face, and delay that by over 100 K. Near or below the simulated amounts of Ni*, DFT's layers rebuild the face or react, so their saturation is unsure, and a real face may go on reacting.", "rev-vdW-DF2": 0.0, "r²SCAN+rVV10": 0.0, "optB88-vdW": 0.0, "RPBE": 0.0}, {"member": "Si2H6", "note": "Any metal from the precursor by itself grows at this compound face's rates, though it would soon cover the face, so such growth may be false. As the precursor lands, a ligand already lets go of much of its hold on the metal, so its binding includes that, and its first barriers aren't those of the whole molecule. Whether a search finds such a form is partly chance, and can make similar precursors' binding differ by over 2 eV. The precursor's carbon has no sink in the model's main runs, so any that stays shuts the face, and limits the growth by assumption. A lack of deposition by the precursor alone, or a window's upper end, is therefore no sign that it's stable. In the other limit, if its carbon can also become graphite with no barrier, which may be too easy, the precursor alone first goes on depositing at 175 °C in rev-vdW-DF2. Only bare C atoms and chains become graphite, so any other fragments can jam the face, and delay that by over 100 K. Growth counts as self-limited at 200 to 225 °C in optB88-vdW, though it's unlimited at a lower temperature. Only thresholds tell the two apart, so it may still rise in step with the dose. In rev-vdW-DF2 at 200 to 250 and 350 to 375 °C a dose converts or removes nearly all of the main solid in the one layer within reach, so with a deeper reach it might go on. Near or below the simulated amounts of Ni*, DFT's layers rebuild the face or react, so their saturation is unsure, and a real face may go on reacting.", "rev-vdW-DF2": 0.0, "r²SCAN+rVV10": 0.0, "optB88-vdW": 0.0, "RPBE": 0.0}, {"member": "Si3H8", "note": "Any metal from the precursor by itself grows at this compound face's rates, though it would soon cover the face, so such growth may be false. As the precursor lands, a ligand already lets go of much of its hold on the metal, so its binding includes that, and its first barriers aren't those of the whole molecule. Whether a search finds such a form is partly chance, and can make similar precursors' binding differ by over 2 eV. The precursor's carbon has no sink in the model's main runs, so any that stays shuts the face, and limits the growth by assumption. A lack of deposition by the precursor alone, or a window's upper end, is therefore no sign that it's stable. In the other limit, if its carbon can also become graphite with no barrier, which may be too easy, the precursor alone first goes on depositing at 175 °C in rev-vdW-DF2. Only bare C atoms and chains become graphite, so any other fragments can jam the face, and delay that by over 100 K. At 100 °C in rev-vdW-DF2; 225 to 250 °C in RPBE the cycles don't settle, but swing, and their mean is given. Such swings need the model's uniform layer, and may not be real. In rev-vdW-DF2 at 200 to 225 and 350 to 375 °C a dose converts or removes nearly all of the main solid in the one layer within reach, so with a deeper reach it might go on. Near or below the simulated amounts of Ni* and N*, DFT's layers rebuild the face or react, so their saturation is unsure, and a real face may go on reacting.", "rev-vdW-DF2": 0.0, "r²SCAN+rVV10": 0.0, "optB88-vdW": 0.0, "RPBE": 0.0}, {"member": "SiCl4 and then H2", "note": "Any metal from the precursor by itself grows at this compound face's rates, though it would soon cover the face, so such growth may be false. As the precursor lands, a ligand already lets go of much of its hold on the metal, so its binding includes that, and its first barriers aren't those of the whole molecule. Whether a search finds such a form is partly chance, and can make similar precursors' binding differ by over 2 eV. The precursor's carbon has no sink in the model's main runs, so any that stays shuts the face, and limits the growth by assumption. A lack of deposition by the precursor alone, or a window's upper end, is therefore no sign that it's stable. In the other limit, if its carbon can also become graphite with no barrier, which may be too easy, the precursor alone first goes on depositing at 175 °C in rev-vdW-DF2. Only bare C atoms and chains become graphite, so any other fragments can jam the face, and delay that by over 100 K. Near or below the simulated amounts of Ni*, DFT's layers rebuild the face or react, so their saturation is unsure, and a real face may go on reacting.", "rev-vdW-DF2": 0.0, "r²SCAN+rVV10": 0.0, "optB88-vdW": 0.0, "RPBE": 0.0}, {"member": "SiH2Cl2", "note": "Any metal from the precursor by itself grows at this compound face's rates, though it would soon cover the face, so such growth may be false. As the precursor lands, a ligand already lets go of much of its hold on the metal, so its binding includes that, and its first barriers aren't those of the whole molecule. Whether a search finds such a form is partly chance, and can make similar precursors' binding differ by over 2 eV. The precursor's carbon has no sink in the model's main runs, so any that stays shuts the face, and limits the growth by assumption. A lack of deposition by the precursor alone, or a window's upper end, is therefore no sign that it's stable. In the other limit, if its carbon can also become graphite with no barrier, which may be too easy, the precursor alone first goes on depositing at 175 °C in rev-vdW-DF2. Only bare C atoms and chains become graphite, so any other fragments can jam the face, and delay that by over 100 K. NiCl2 leaves as fast as its vapour pressure in the model allows at 325 to 475 °C in r²SCAN+rVV10. That rate is an upper bound, and the pressure can be several powers of ten off, so any etching, onset or end of growth there is unsure. At 325 °C in optB88-vdW the cycles don't settle, but swing, and their mean is given. Such swings need the model's uniform layer, and may not be real. In rev-vdW-DF2 at 175 to 225 °C a dose converts or removes nearly all of the main solid in the one layer within reach, so with a deeper reach it might go on. Near or below the simulated amounts of Ni*, DFT's layers rebuild the face or react, so their saturation is unsure, and a real face may go on reacting.", "rev-vdW-DF2": 0.0, "r²SCAN+rVV10": 0.0, "optB88-vdW": 0.0, "RPBE": 0.0}, {"member": "SiH2I2", "note": "Any metal from the precursor by itself grows at this compound face's rates, though it would soon cover the face, so such growth may be false. As the precursor lands, a ligand already lets go of much of its hold on the metal, so its binding includes that, and its first barriers aren't those of the whole molecule. Whether a search finds such a form is partly chance, and can make similar precursors' binding differ by over 2 eV. The precursor's carbon has no sink in the model's main runs, so any that stays shuts the face, and limits the growth by assumption. A lack of deposition by the precursor alone, or a window's upper end, is therefore no sign that it's stable. In the other limit, if its carbon can also become graphite with no barrier, which may be too easy, the precursor alone first goes on depositing at 175 °C in rev-vdW-DF2. Only bare C atoms and chains become graphite, so any other fragments can jam the face, and delay that by over 100 K. Growth counts as self-limited at 225 to 250 °C in r²SCAN+rVV10, though it's unlimited at a lower temperature. Only thresholds tell the two apart, so it may still rise in step with the dose. At 325 °C in optB88-vdW the cycles don't settle, but swing, and their mean is given. Such swings need the model's uniform layer, and may not be real. In rev-vdW-DF2 at 175 to 225 °C a dose converts or removes nearly all of the main solid in the one layer within reach, so with a deeper reach it might go on. Near or below the simulated amounts of Ni*, DFT's layers rebuild the face or react, so their saturation is unsure, and a real face may go on reacting.", "rev-vdW-DF2": 0.0, "r²SCAN+rVV10": 0.0, "optB88-vdW": 0.0, "RPBE": 0.0}, {"member": "SiH3CH3", "note": "Any metal from the precursor by itself grows at this compound face's rates, though it would soon cover the face, so such growth may be false. As the precursor lands, a ligand already lets go of much of its hold on the metal, so its binding includes that, and its first barriers aren't those of the whole molecule. Whether a search finds such a form is partly chance, and can make similar precursors' binding differ by over 2 eV. The precursor's carbon has no sink in the model's main runs, so any that stays shuts the face, and limits the growth by assumption. A lack of deposition by the precursor alone, or a window's upper end, is therefore no sign that it's stable. In the other limit, if its carbon can also become graphite with no barrier, which may be too easy, the precursor alone first goes on depositing at 175 °C in rev-vdW-DF2. Only bare C atoms and chains become graphite, so any other fragments can jam the face, and delay that by over 100 K. Growth counts as self-limited at 200 °C in rev-vdW-DF2, though it's unlimited at a lower temperature. Only thresholds tell the two apart, so it may still rise in step with the dose. In rev-vdW-DF2 at 200 to 275 and 350 to 375 °C a dose converts or removes nearly all of the main solid in the one layer within reach, so with a deeper reach it might go on. Near or below the simulated amounts of Ni*, DFT's layers rebuild the face or react, so their saturation is unsure, and a real face may go on reacting.", "rev-vdW-DF2": 0.0, "r²SCAN+rVV10": 0.0, "optB88-vdW": 0.0, "RPBE": 0.0}, {"member": "SiH3Cl", "note": "Any metal from the precursor by itself grows at this compound face's rates, though it would soon cover the face, so such growth may be false. As the precursor lands, a ligand already lets go of much of its hold on the metal, so its binding includes that, and its first barriers aren't those of the whole molecule. Whether a search finds such a form is partly chance, and can make similar precursors' binding differ by over 2 eV. The precursor's carbon has no sink in the model's main runs, so any that stays shuts the face, and limits the growth by assumption. A lack of deposition by the precursor alone, or a window's upper end, is therefore no sign that it's stable. In the other limit, if its carbon can also become graphite with no barrier, which may be too easy, the precursor alone first goes on depositing at 175 °C in rev-vdW-DF2. Only bare C atoms and chains become graphite, so any other fragments can jam the face, and delay that by over 100 K. At 125 to 150 °C in rev-vdW-DF2 the cycles don't settle, but swing, and their mean is given. Such swings need the model's uniform layer, and may not be real. In rev-vdW-DF2 at 200 to 250 °C a dose converts or removes nearly all of the main solid in the one layer within reach, so with a deeper reach it might go on. Near or below the simulated amounts of Ni*, DFT's layers rebuild the face or react, so their saturation is unsure, and a real face may go on reacting.", "rev-vdW-DF2": 0.0, "r²SCAN+rVV10": 0.0, "optB88-vdW": 0.0, "RPBE": 0.0}, {"member": "SiH3N(CH3)2", "note": "Any metal from the precursor by itself grows at this compound face's rates, though it would soon cover the face, so such growth may be false. As the precursor lands, a ligand already lets go of much of its hold on the metal, so its binding includes that, and its first barriers aren't those of the whole molecule. Whether a search finds such a form is partly chance, and can make similar precursors' binding differ by over 2 eV. The precursor's carbon has no sink in the model's main runs, so any that stays shuts the face, and limits the growth by assumption. A lack of deposition by the precursor alone, or a window's upper end, is therefore no sign that it's stable. In the other limit, if its carbon can also become graphite with no barrier, which may be too easy, the precursor alone first goes on depositing at 175 °C in rev-vdW-DF2. Only bare C atoms and chains become graphite, so any other fragments can jam the face, and delay that by over 100 K. At 100 °C in RPBE, where no growth is given, Ni starts to deposit within 200 more cycles, though perhaps not as the pure film. A functional was run so long at one temperature at most, so growth may start late at others too. At 225 °C in rev-vdW-DF2; 250 °C in RPBE the cycles don't settle, but swing, and their mean is given. Such swings need the model's uniform layer, and may not be real. In rev-vdW-DF2 at 250 to 300 and 350 to 400 °C a dose converts or removes nearly all of the main solid in the one layer within reach, so with a deeper reach it might go on. Near or below the simulated amounts of Ni* and N*, DFT's layers rebuild the face or react, so their saturation is unsure, and a real face may go on reacting.", "rev-vdW-DF2": 0.0, "r²SCAN+rVV10": 0.0, "optB88-vdW": 0.0, "RPBE": 0.0}, {"member": "SiH4", "note": "Any metal from the precursor by itself grows at this compound face's rates, though it would soon cover the face, so such growth may be false. As the precursor lands, a ligand already lets go of much of its hold on the metal, so its binding includes that, and its first barriers aren't those of the whole molecule. Whether a search finds such a form is partly chance, and can make similar precursors' binding differ by over 2 eV. The precursor's carbon has no sink in the model's main runs, so any that stays shuts the face, and limits the growth by assumption. A lack of deposition by the precursor alone, or a window's upper end, is therefore no sign that it's stable. In the other limit, if its carbon can also become graphite with no barrier, which may be too easy, the precursor alone first goes on depositing at 175 °C in rev-vdW-DF2. Only bare C atoms and chains become graphite, so any other fragments can jam the face, and delay that by over 100 K. Growth counts as self-limited at 225 °C in optB88-vdW, though it's unlimited at a lower temperature. Only thresholds tell the two apart, so it may still rise in step with the dose. At 100 °C in optB88-vdW the cycles don't settle, but swing, and their mean is given. Such swings need the model's uniform layer, and may not be real. In rev-vdW-DF2 at 200 to 250 and 350 to 375 °C a dose converts or removes nearly all of the main solid in the one layer within reach, so with a deeper reach it might go on. Near or below the simulated amounts of Ni*, DFT's layers rebuild the face or react, so their saturation is unsure, and a real face may go on reacting.", "rev-vdW-DF2": 0.0, "r²SCAN+rVV10": 0.0, "optB88-vdW": 0.0, "RPBE": 0.0}, {"member": "SiH4 and then H2", "note": "Any metal from the precursor by itself grows at this compound face's rates, though it would soon cover the face, so such growth may be false. As the precursor lands, a ligand already lets go of much of its hold on the metal, so its binding includes that, and its first barriers aren't those of the whole molecule. Whether a search finds such a form is partly chance, and can make similar precursors' binding differ by over 2 eV. The precursor's carbon has no sink in the model's main runs, so any that stays shuts the face, and limits the growth by assumption. A lack of deposition by the precursor alone, or a window's upper end, is therefore no sign that it's stable. In the other limit, if its carbon can also become graphite with no barrier, which may be too easy, the precursor alone first goes on depositing at 175 °C in rev-vdW-DF2. Only bare C atoms and chains become graphite, so any other fragments can jam the face, and delay that by over 100 K. In rev-vdW-DF2 at 175 to 250 and 350 to 375 °C a dose converts or removes nearly all of the main solid in the one layer within reach, so with a deeper reach it might go on. Near or below the simulated amounts of Ni*, DFT's layers rebuild the face or react, so their saturation is unsure, and a real face may go on reacting.", "rev-vdW-DF2": 0.0, "r²SCAN+rVV10": 0.0, "optB88-vdW": 0.0, "RPBE": 0.0}, {"member": "SiHCl3 and then H2", "note": "Any metal from the precursor by itself grows at this compound face's rates, though it would soon cover the face, so such growth may be false. As the precursor lands, a ligand already lets go of much of its hold on the metal, so its binding includes that, and its first barriers aren't those of the whole molecule. Whether a search finds such a form is partly chance, and can make similar precursors' binding differ by over 2 eV. The precursor's carbon has no sink in the model's main runs, so any that stays shuts the face, and limits the growth by assumption. A lack of deposition by the precursor alone, or a window's upper end, is therefore no sign that it's stable. In the other limit, if its carbon can also become graphite with no barrier, which may be too easy, the precursor alone first goes on depositing at 175 °C in rev-vdW-DF2. Only bare C atoms and chains become graphite, so any other fragments can jam the face, and delay that by over 100 K. NiCl2 leaves as fast as its vapour pressure in the model allows at 325 to 425 °C in r²SCAN+rVV10. That rate is an upper bound, and the pressure can be several powers of ten off, so any etching, onset or end of growth there is unsure. Near or below the simulated amounts of Ni*, DFT's layers rebuild the face or react, so their saturation is unsure, and a real face may go on reacting.", "rev-vdW-DF2": 0.0, "r²SCAN+rVV10": 0.0, "optB88-vdW": 0.0, "RPBE": 0.0}], "agreement": {"margin": 25.0, "all methods but RPBE": {"on_each_member's_sign": {"agree": 0, "disagree": 0, "too_close_to_tell": 12}, "on_each_pair's_order": {"agree": 0, "disagree": 0, "too_close_to_tell": 66}}, "all methods": {"on_each_member's_sign": {"agree": 0, "disagree": 0, "too_close_to_tell": 12}, "on_each_pair's_order": {"agree": 0, "disagree": 0, "too_close_to_tell": 66}}, "r²SCAN+rVV10 against rev-vdW-DF2": {"on_each_member's_sign": {"agree": 0, "disagree": 0, "too_close_to_tell": 12}, "on_each_pair's_order": {"agree": 0, "disagree": 0, "too_close_to_tell": 66}, "mean_difference": 0.0, "mean_absolute_difference_as_percent_of_the_mean_size": null, "mean_absolute_difference_in_changes_between_members_as_percent_of_their_mean_size": null}, "optB88-vdW against rev-vdW-DF2": {"on_each_member's_sign": {"agree": 0, "disagree": 0, "too_close_to_tell": 12}, "on_each_pair's_order": {"agree": 0, "disagree": 0, "too_close_to_tell": 66}, "mean_difference": 0.0, "mean_absolute_difference_as_percent_of_the_mean_size": null, "mean_absolute_difference_in_changes_between_members_as_percent_of_their_mean_size": null}, "RPBE against rev-vdW-DF2": {"on_each_member's_sign": {"agree": 0, "disagree": 0, "too_close_to_tell": 12}, "on_each_pair's_order": {"agree": 0, "disagree": 0, "too_close_to_tell": 66}, "mean_difference": 0.0, "mean_absolute_difference_as_percent_of_the_mean_size": null, "mean_absolute_difference_in_changes_between_members_as_percent_of_their_mean_size": null}}}]}